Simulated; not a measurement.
{"formula": "MnRuAl12", "space_group": "Amm2", "property": "orbital make-up of the electronic states", "method": {"name": "r²SCAN, with Löwdin's projections of the states", "program": "our DFT code", "known_error": "In our tests on 61 crystals, our DFT code and VASP agreed within 0.05 eV on a centre and 1 point on a share nine times in ten, but another choice of orbitals often changes a share by 10 to 60% of itself, and typically moves a centre by 0.1 eV, or by 0.3 for an early metal's d and 0.7 for a metal's p."}, "notes": ["Our DFT code projects the states on free atoms' orbitals, made orthogonal by Löwdin's method, and our own script averages over energy, so counts and shares are approximate.", "A shell's centre is the mean energy of the middle 80% of its filled states, over all its element's atoms, and its marks are the means around their 10% and 90% points. Its count includes its share of the bonds, so a formally empty shell has one too.", "Energies are from the Fermi level, and states are counted down to −12 eV, or −17 for Al 3p. A shell may have gaps between its marks, so its centre is a mean and needn't be a level. Weight in a distant band can pull a mark far out, and the centre too.", "Densities of states are of both spins, and are converged to about 5%, except beside narrow peaks and in dips. Those at the Fermi level are averaged over about 0.1 eV, so beside a steep edge they take in its tail.", "The rest of the states lies in shells that aren't named, such as most elements' outer s, or in no orbital, as between the atoms. Most metals' empty p shells aren't projected on, so their neighbours' counts and shares take in part of that weight.", "The remaining notes are on the crystal's structure and ground state.", "r²SCAN can give a metal moments that are too large, or that the real one lacks, and can choose the wrong order."], "structure": {"cell": {"a": 8.844, "b": 7.482, "c": 6.467}, "sites": [["Mn", "2a", 0, 0, 0], ["Ru", "2b", 0.5, 0, 0.0763], ["Al", "4c", 0.1485, 0, 0.6827], ["Al", "4c", 0.3468, 0, 0.398], ["Al", "4d", 0, 0.1822, 0.3271], ["Al", "4e", 0.5, 0.1816, 0.7414], ["Al", "8f", 0.2461, 0.1771, 0.0366]], "relaxed_in": "r²SCAN", "starting_structure": "a guess, made by putting other elements into another crystal's structure, and relaxing or resizing it with learned potentials"}, "values": {"filled_shells": {"Mn 3d": {"electrons_per_atom": 6.2, "centre_eV": -1.78, "lower_mark_eV": -3.7, "upper_mark_eV": -0.6}, "Ru 4d": {"electrons_per_atom": 7.7, "centre_eV": -3.23, "lower_mark_eV": -5.4, "upper_mark_eV": -1.4}, "Al 3p": {"electrons_per_atom": 2.1, "centre_eV": -4.36, "lower_mark_eV": -8.8, "upper_mark_eV": -1.0}}, "states_at_the_fermi_level_per_eV_per_atom": 0.23, "mean_states_per_eV_per_atom_in_ranges_from_the_fermi_level": {"−1.5 to 0 eV": 0.41, "−0.3 to 0 eV": 0.24, "0 to 0.3 eV": 0.27, "0 to 1.5 eV": 0.36}, "shares_at_the_fermi_level_percent": {"Al 3p": 52, "Mn 3d": 19, "Ru 4d": 7, "the rest": 22}, "states_at_the_fermi_level_per_eV_per_atom_of_its_element": {"Mn 3d": 0.63, "Ru 4d": 0.24, "Al 3p": 0.14}}, "ground_state": {"method": "r²SCAN", "program": "our DFT code", "energy_above_hull_meV_per_atom": 7, "magnetic_order": "antiferromagnetic"}, "notes_on_the_results": {"notes": ["Within 1.5 eV of the Fermi level the density of states, per eV and atom and averaged over about 0.1 eV, is highest (0.60) at the lower end of that range. Within 1.5 eV of the Fermi level it is lowest (0.22) at −0.10 eV."]}, "run_times": {"this_property": ["Our DFT code, r²SCAN single point with density of states (28 atoms, 112 k-points, 784-point k-mesh for the density of states, spin-polarised): 6.5 min on 16 vCPUs (AMD EPYC)."]}}